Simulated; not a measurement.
{"series": "The ideal strength of diamond-cubic Si in tension along [1 1 1], by its share of B on Si sites", "what_changes": "the guest's share, in an ordered cell", "about": "These values are gathered from the members' own records, and the series may have further members that aren't given here. A pair of members is compared in the methods that have both. The methods disagree on it if two put it in opposite orders, each by more than any stated margin, and it's otherwise too close to tell if one is within that margin. Signs are counted likewise. A percentage is null where the mean size is within the margin. Agreement between methods doesn't show that they're right.", "quantities": [{"quantity": "the peak stress, in GPa", "methods_and_checks": ["The ideal strength is the first peak of the true stress against the engineering strain, along a path that keeps the cell's periodicity and the symmetry that the load leaves. It is an upper bound for a crystal with no defects, and real ones usually fail far below it. But where a guest's first peak comes at under 65% of the strain of the pure host's, its path is followed on, and a clearly higher peak is given in its place, unless the cell keeps a strain of over 5% along the load, or a change in energy of over 0.2 eV, once it's unloaded from there. Each functional followed its own path in VASP 6.6.1 (a patched build), but any value of HSE06's is an estimate from a single point. Earlier instabilities were tested only in the pure host. Values of this sort haven't been checked against measurements."], "members": [{"member": "1 of 32 Si sites", "note": "HSE06's estimate is rough, since on its coarser k-mesh the same estimate of r²SCAN's own stress is 11% off.", "r2SCAN": 21.7, "PBEsol": 21.2, "HSE06": 24.4}, {"member": "1 of 16 Si sites", "note": "HSE06's estimate is rough, since on its coarser k-mesh the same estimate of r²SCAN's own stress is 15% off.", "r2SCAN": 21.0, "PBEsol": 20.9, "HSE06": 23.5}, {"member": "1 of 8 Si sites", "r2SCAN": 23.4, "PBEsol": 23.2, "HSE06": 25.3}], "agreement": {"margin": 0.2, "all methods": {"on_each_member's_sign": {"agree": 3, "disagree": 0}, "on_each_pair's_order": {"agree": 3, "disagree": 0}}, "PBEsol against r2SCAN": {"on_each_member's_sign": {"agree": 3, "disagree": 0}, "on_each_pair's_order": {"agree": 3, "disagree": 0}, "mean_difference": -0.267, "mean_absolute_difference_as_percent_of_the_mean_size": 1.2, "mean_absolute_difference_in_changes_between_members_as_percent_of_their_mean_size": 16.7}, "HSE06 against r2SCAN": {"on_each_member's_sign": {"agree": 3, "disagree": 0}, "on_each_pair's_order": {"agree": 3, "disagree": 0}, "mean_difference": 2.37, "mean_absolute_difference_as_percent_of_the_mean_size": 10.7, "mean_absolute_difference_in_changes_between_members_as_percent_of_their_mean_size": 33.3}}}, {"quantity": "the peak stress's change from the pure host's, in per cent"}]}